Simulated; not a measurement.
{"material": "P6₃/mmc MoS₂(0001) on Pmc2₁ AlInN₂(010) [wurtzite (10-10)]", "family": "junctions of semiconductors and insulators", "design": {"substrate": "AlInN2", "film": "MoS2", "fit": 1}, "method": "One abrupt interface between two stoichiometric slabs in vacuum, at 0 K, with the film strained to the substrate. Indices are on the axes of each space group's standard setting. Each crystal was relaxed beforehand in r²SCAN+rVV10 in VASP. The learned potential PET-MAD ranked its faces and endings, and with D3 chose the arrangement, and but for magnetic metals and some other magnets set the film's thinning and inner displacements and each slab's far face, which DFT holds as they are. r²SCAN+rVV10 in our DFT code (PAW, 480 eV, dipole correction) relaxed up to 6 Å on each side of the interface, and the same atoms of each slab alone, for up to three pairs of endings. The values are those of the pair with the highest work of separation less the cost of its two cuts, which is the potential's less what the bare slabs gain in DFT. Band edges are those of the unstrained bulk crystals in HSE06, plus any spin–orbit shift from r²SCAN in VASP, lined up by the atoms' potentials in each slab's middle, and followed to the interface along any field there.", "check_against_measurements": {"summary": "The valence offsets were compared with published measurements on 103 pairs, whatever face was measured, and the conduction offsets on 40, many of them derived from measured gaps. They were 0.91 and 0.93 eV off (root mean square). Half of the valence offsets were within 0.38 eV, but 19 missed by over 1 eV, and the worst by 3.9 eV. Sorted afterwards, those with a face that is said to be made neutral by a partly filled plane, or with a warning of a field, did no better than predicting no change, and those with a gap of over 6 eV were about 1.2 eV off. The work and the dipole are unchecked. About a fifth of the library was added after this comparison: most of its magnets, ordered alloys and semimetals, every crystal of over 24 atoms, and those with Pr, Nd or a noble gas.", "properties": {"valence offset": {"bar": "missed, with a mean error in a change of 0.92 eV, against a bar of 0.35 and 1.76 for predicting no change", "least_change_taken_as_resolved": "0.95 eV"}, "conduction offset": {"bar": "missed, with a mean error in a change of 0.70 eV, against a bar of 0.35 and 1.42 for predicting no change", "least_change_taken_as_resolved": "0.95 eV"}}}, "warnings": ["Under this face, AlInN₂'s ordered cell has planes with unlike shares of In and Al, where a random alloy's are alike. So its bare levels and the values belong to this ordering and ending, and needn't be the alloy's.", "AlInN₂ is a small ordered cell, which stands for a crystal whose mixed atoms are usually disordered. Its gap and band edges may differ from a random one's by a few tenths of an eV.", "Nothing tests how far the two crystals would react in time, or whether this interface could be grown. Other faces, endings or oxygen contents can give very different values."], "substrate": {"formula": "AlInN2", "space_group": "Pmc2_1", "lattice_lengths_A": [3.288, 5.762, 5.368], "face": "(010)", "cells_in_the_ending": 1, "outer_planes_before_relaxing": "InN, AlN at 1.0 Å, AlN at 2.7 Å", "on_the_relaxed_bare_face": "each element's outermost atom lies at a depth of 0.0 Å for N, 0.1 Å for In and 0.8 Å for Al", "hse06_gap_eV": 2.51, "r2scan_rvv10_gap_without_spin_orbit_coupling_eV": 1.75, "spin_orbit_coupling_included": true, "bare_ionisation_energy_eV": 6.04, "bare_electron_affinity_eV": 3.52}, "film": {"formula": "MoS2", "space_group": "P6_3/mmc", "lattice_lengths_A": [3.175, 3.175, 12.402], "face": "(0001)", "cells_in_the_ending": 1, "outer_planes_before_relaxing": "S, Mo at 1.6 Å", "on_the_relaxed_bare_face": "each element's outermost atom lies at a depth of 0.0 Å for S and 1.6 Å for Mo", "note": "The lattice lengths are the unstrained crystal's, and the bare levels the strained film's.", "hse06_gap_eV": 1.45, "r2scan_rvv10_gap_without_spin_orbit_coupling_eV": 1.01, "spin_orbit_coupling_included": true, "bare_ionisation_energy_eV": 5.75, "bare_electron_affinity_eV": 4.31}, "fit": "2 cells of MoS₂(0001) on 1 of AlInN₂(010), with [11-20] along [100], in 17.7 Å² and 56 atoms; the film is strained by +3.6% and −2.4% in the plane and +0.4% along its normal", "values": {"valence_offset_eV": 0.14, "conduction_offset_eV": -0.93, "work_of_separation_J_per_m2": 0.7, "shortest_distance_across_A": 2.78, "interface_dipole_eV": -0.15, "alignment": "between types I and II, as the two valence edges are nearly level"}, "standard_errors": {}, "definitions": {"valence_offset_eV": "The film's valence edge less the substrate's.", "conduction_offset_eV": "The film's conduction edge less the substrate's.", "work_of_separation_J_per_m2": "The energy to part the interface into two relaxed slabs, with the film still strained.", "shortest_distance_across_A": "The shortest distance between an atom of the substrate and one of the film.", "interface_dipole_eV": "How far joining raises the film's levels against the substrate's, from where a common vacuum level puts them."}, "search": ["the learned potential PET-MAD, with D3's dispersion, relaxed 32 placings, and has a work of separation of 0.72 J/m² for this one", "AlInN₂ ends, before relaxing and in one cell of its face, in InN, AlN at 1.0 Å, AlN at 2.7 Å", "MoS₂ ends, before relaxing and in one cell of its face, in S, Mo at 1.6 Å", "AlInN₂'s indices are on its ordered cell's axes, and its (010) is the (10-10) face of its parent wurtzite"], "other_endings": [], "bonding": "shortest distance across 2.78 Å (S–In, the film's atom first); contacts within 1.17 times their covalent radii and 0.7 Å of both atoms' shortest: S–In 5.7 per nm² at 2.78 Å", "structure": {"cell_A": [[3.288, 0.0, 0.0], [0.0, 5.368, 0.0], [0.0, 0.0, 60.48]], "symbols": "In N Al N N Al N In In N Al N N Al N In In N Al N N Al N In In N Al N N Al N In S Mo S S Mo S S Mo S S Mo S S Mo S S Mo S S Mo S S Mo S", "substrate_atoms": 32, "positions_from_the_learned_potential_A": [[3.29, 5.17, 7.86], [3.29, 3.13, 7.7], [1.64, 2.66, 8.48], [1.64, 0.78, 8.72], [1.64, 3.48, 10.25], [1.64, 5.35, 10.46], [3.29, 0.51, 11.28], [3.29, 2.69, 11.34], [0.0, 5.36, 13.38], [0.0, 3.18, 13.45], [1.64, 2.67, 14.32], [1.64, 0.8, 14.47], [1.64, 3.48, 16.01], [1.64, 5.36, 16.17], [0.0, 0.5, 17.03], [0.0, 2.68, 17.11], [0.0, 5.36, 19.14], [0.0, 3.18, 19.22], [1.64, 2.67, 20.08], [1.64, 0.8, 20.23], [1.64, 3.48, 21.78], [1.64, 5.36, 21.93], [0.0, 0.5, 22.79], [0.0, 2.68, 22.87], [0.0, 0.01, 24.9], [0.01, 3.2, 24.96], [1.65, 2.67, 25.81], [1.65, 0.8, 25.97], [1.65, 3.48, 27.53], [1.65, 5.37, 27.73], [0.01, 0.49, 28.49], [0.01, 2.57, 28.48], [1.69, 4.04, 52.78], [0.05, 3.16, 51.23], [1.69, 4.04, 49.68], [0.05, 3.16, 46.63], [1.69, 4.04, 45.07], [0.04, 3.16, 43.52], [1.69, 4.04, 40.41], [0.05, 3.17, 38.85], [1.69, 4.04, 37.3], [0.03, 3.2, 34.29], [1.67, 4.09, 32.74], [0.03, 3.19, 31.21], [0.05, 1.36, 52.78], [1.69, 0.48, 51.23], [0.05, 1.36, 49.68], [1.69, 0.48, 46.63], [0.04, 1.35, 45.07], [1.69, 0.48, 43.52], [0.05, 1.36, 40.41], [1.69, 0.48, 38.85], [0.05, 1.36, 37.3], [1.67, 0.5, 34.32], [0.03, 1.37, 32.76], [1.67, 0.52, 31.21]], "relaxed_positions_A": [[3.29, 5.17, 7.86], [3.29, 3.13, 7.7], [1.64, 2.66, 8.48], [1.64, 0.78, 8.72], [1.64, 3.48, 10.25], [1.64, 5.35, 10.46], [3.29, 0.51, 11.28], [3.29, 2.69, 11.34], [0.0, 5.36, 13.38], [0.0, 3.18, 13.45], [1.64, 2.67, 14.32], [1.64, 0.8, 14.47], [1.64, 3.48, 16.01], [1.64, 5.36, 16.17], [0.0, 0.5, 17.03], [0.0, 2.68, 17.11], [0.0, 5.36, 19.14], [0.0, 3.18, 19.22], [1.64, 2.67, 20.08], [1.64, 0.8, 20.23], [1.64, 3.48, 21.78], [1.64, 5.36, 21.93], [0.0, 0.5, 22.79], [0.0, 2.68, 22.87], [0.01, 0.0, 24.91], [0.01, 3.19, 24.98], [1.65, 2.66, 25.81], [1.65, 0.79, 25.99], [1.65, 3.47, 27.54], [1.65, 5.36, 27.74], [0.01, 0.48, 28.52], [0.01, 2.55, 28.48], [1.67, 4.03, 52.85], [0.03, 3.16, 51.3], [1.67, 4.03, 49.75], [0.03, 3.15, 46.7], [1.67, 4.03, 45.15], [0.03, 3.15, 43.59], [1.67, 4.04, 40.48], [0.03, 3.16, 38.93], [1.67, 4.04, 37.37], [0.02, 3.23, 34.26], [1.67, 4.11, 32.72], [0.02, 3.21, 31.18], [0.03, 1.35, 52.85], [1.67, 0.47, 51.3], [0.03, 1.35, 49.75], [1.67, 0.47, 46.7], [0.03, 1.35, 45.15], [1.67, 0.47, 43.59], [0.03, 1.35, 40.48], [1.67, 0.48, 38.93], [0.03, 1.36, 37.37], [1.67, 0.53, 34.29], [0.02, 1.39, 32.74], [1.67, 0.54, 31.17]], "largest_force_eV_per_A": 0.019}, "run_times": ["structure search with the learned potential PET-MAD and D3 (56 atoms): 137 s on 16 vCPUs (AMD EPYC).", "r²SCAN+rVV10 potentials and edges of a bulk crystal in our DFT code, 2 runs (6 to 8 atoms): 5 s each on 16 vCPUs (AMD EPYC, Intel Xeon).", "HSE06 band edges of a bulk crystal in our DFT code, 2 runs (6 to 8 atoms): 6 to 9 s each on 16 vCPUs (AMD EPYC).", "r²SCAN+rVV10 relaxation of a slab in our DFT code, 3 runs (24 to 56 atoms): 24 to 140 s each on 16 vCPUs (AMD EPYC, Intel Xeon).", "r²SCAN+rVV10 single point of a slab in our DFT code, 3 runs (24 to 56 atoms): 9 to 50 s each on 16 vCPUs (AMD EPYC)."]}